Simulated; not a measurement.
{"series": "4 layers of InSe, stacked as AbbA BccB AbbA BccB", "what_changes": "the vertical field", "about": "These values are gathered from the members' own records, and the series may have further members that aren't given here. A pair of members is compared in the methods that have both. The methods disagree on it if two put it in opposite orders, each by more than any stated margin, and it's otherwise too close to tell if one is within that margin. Signs are counted likewise. A percentage is null where the mean size is within the margin. Agreement between methods doesn't show that they're right.", "quantities": [{"quantity": "the gap in the stack, in eV", "methods_and_checks": ["Plane-wave PAW DFT in VASP, for free-standing layers with static nuclei, each in its method's own structure. Any values in HSE06 or the RPA are instead single points on the r²SCAN+rVV10 structures. Each layer's type of structure is assumed, and it may never have been made in that form. A stacking's letters are its planes' sites from the bottom, with capitals for the anions and a space between layers. A step is the electrostatic potential in the vacuum above less that below. The response to a field wasn't checked against measurements. The atoms are held."], "members": [{"member": "−2 V/nm", "rev-vdW-DF2": 0.493, "LDA": 0.585}, {"member": "−1 V/nm", "r²SCAN+rVV10": 1.103, "rev-vdW-DF2": 0.568, "LDA": 0.648}, {"member": "−0.4 V/nm", "r²SCAN+rVV10": 1.162, "rev-vdW-DF2": 0.591, "LDA": 0.666}, {"member": "0 V/nm", "r²SCAN+rVV10": 1.173, "rev-vdW-DF2": 0.595, "LDA": 0.67, "HSE06": 1.506}, {"member": "+0.4 V/nm", "r²SCAN+rVV10": 1.16, "rev-vdW-DF2": 0.59, "LDA": 0.665}, {"member": "+1 V/nm", "r²SCAN+rVV10": 1.1, "rev-vdW-DF2": 0.567, "LDA": 0.646}, {"member": "+2 V/nm", "r²SCAN+rVV10": 0.922, "rev-vdW-DF2": 0.494, "LDA": 0.584, "HSE06": 1.226}], "agreement": {"margin": 0.003, "all methods": {"on_each_member's_sign": {"agree": 7, "disagree": 0}, "on_each_pair's_order": {"agree": 18, "disagree": 0, "too_close_to_tell": 3}}, "LDA against rev-vdW-DF2": {"on_each_member's_sign": {"agree": 7, "disagree": 0}, "on_each_pair's_order": {"agree": 18, "disagree": 0, "too_close_to_tell": 3}, "mean_difference": 0.0809, "mean_absolute_difference_as_percent_of_the_mean_size": 14.5, "mean_absolute_difference_in_changes_between_members_as_percent_of_their_mean_size": 16.4}, "r²SCAN+rVV10 against rev-vdW-DF2": {"on_each_member's_sign": {"agree": 6, "disagree": 0}, "on_each_pair's_order": {"agree": 13, "disagree": 0, "too_close_to_tell": 2}, "mean_difference": 0.536, "mean_absolute_difference_as_percent_of_the_mean_size": 94.4, "mean_absolute_difference_in_changes_between_members_as_percent_of_their_mean_size": 150.1}, "HSE06 against rev-vdW-DF2": {"on_each_member's_sign": {"agree": 2, "disagree": 0}, "on_each_pair's_order": {"agree": 1, "disagree": 0}, "mean_difference": 0.822, "mean_absolute_difference_as_percent_of_the_mean_size": 150.9, "mean_absolute_difference_in_changes_between_members_as_percent_of_their_mean_size": 177.2}}}]}